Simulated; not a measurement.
{"series": "Local modes of Ta_Zr–H_i in monoclinic ZrO₂, by charge", "what_changes": "the charge", "about": "These values are gathered from the members' own records, and the series may have further members that aren't given here. A pair of members is compared in the methods that have both. The methods disagree on it if two put it in opposite orders, each by more than any stated margin, and it's otherwise too close to tell if one is within that margin. Signs are counted likewise. A percentage is null where the mean size is within the margin. Agreement between methods doesn't show that they're right.", "quantities": [{"quantity": "the harmonic wavenumber of the highest local vibrational mode of the defect's light atoms and their neighbours, in cm⁻¹", "methods_and_checks": ["Plane-wave PAW DFT in VASP, by finite displacements, in cells of 64 to 224 sites. Each method relaxes the defect itself, on one fixed lattice. A mode counts as local only outside the host's phonon bands, so a defect with none may still vibrate faster than one whose mode lies in a gap between them. Another method's value is for the mode that is highest in r²SCAN, though it may not be that method's own highest. It's r²SCAN's value times their ratio, which may be from a smaller cell or fewer k-points. A small v is a vacancy. For modes of H, r²SCAN passed a check against 43 measured lines, mostly stretches, in Si, Ge, III–V and II–VI compounds and oxides. Taking the anharmonic fundamental where one is given, it was 3.3% off on average and 12% at worst, and its changes between defects in one host were 15% off, with the right sign in all 61 that were over 3%. Ten of those stretches have only a harmonic value, which was 5% too high on average. With the same anharmonic shifts, HSE06 was about 4% off (mostly too high), PBEsol 6% (mostly too low) and RPBE 3%."], "members": [{"member": "-1", "note": "In r²SCAN it lies 115% above the host's phonon bands. The light atom with the largest share is H (99%), which is nearest to Ta at 1.79 Å and O at 2.14 Å.", "r²SCAN": 1731.0, "HSE06": 1725.0, "PBEsol": 1658.0, "RPBE": 1695.0}, {"member": "0", "note": "In r²SCAN it lies 134% above the host's phonon bands. The light atom with the largest share is H (99%), which is nearest to Ta at 1.75 Å and O at 2.14 Å.", "r²SCAN": 1883.0, "HSE06": 1909.0, "PBEsol": 1730.0, "RPBE": 1791.0}], "agreement": {"margin": 10.0, "all methods": {"on_each_member's_sign": {"agree": 2, "disagree": 0}, "on_each_pair's_order": {"agree": 1, "disagree": 0}}, "HSE06 against r²SCAN": {"on_each_member's_sign": {"agree": 2, "disagree": 0}, "on_each_pair's_order": {"agree": 1, "disagree": 0}, "mean_difference": 10.0, "mean_absolute_difference_as_percent_of_the_mean_size": 0.9, "mean_absolute_difference_in_changes_between_members_as_percent_of_their_mean_size": 21.1}, "PBEsol against r²SCAN": {"on_each_member's_sign": {"agree": 2, "disagree": 0}, "on_each_pair's_order": {"agree": 1, "disagree": 0}, "mean_difference": -113.0, "mean_absolute_difference_as_percent_of_the_mean_size": 6.3, "mean_absolute_difference_in_changes_between_members_as_percent_of_their_mean_size": 52.6}, "RPBE against r²SCAN": {"on_each_member's_sign": {"agree": 2, "disagree": 0}, "on_each_pair's_order": {"agree": 1, "disagree": 0}, "mean_difference": -64.0, "mean_absolute_difference_as_percent_of_the_mean_size": 3.5, "mean_absolute_difference_in_changes_between_members_as_percent_of_their_mean_size": 36.8}}}]}